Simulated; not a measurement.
{"film": "amorphous In–Ga–Zn oxide (In:Ga:Zn = 2:1:1)", "defect": "one added O", "series": "Added O atoms in amorphous In–Ga–Zn oxide (In:Ga:Zn = 2:1:1), from site to site", "method": "Plane-wave PAW DFT in our DFT code, at the one k-point (¼, ¼, ¼) and at the film's own fixed lattice. r²SCAN found the structures, with the middle of a smooth cutoff at 330 eV in the searches and then at 540 eV. HSE06, DD-PBE0 and HISS are single points at those structures, at 510 eV. DD-PBE0 has 1/ε∞ = 0.267 of exact exchange, by the film's calculated ε∞, and HISS is a double range-separated hybrid. An even number of electrons was relaxed without spin, and then tested for a lower magnetic state in r²SCAN, but in the hybrids only at a peroxide's saddles with a narrow gap. \"HSE06, relaxed\" is no single point, but has each structure converged again in HSE06. At each charge DFT relaxed starting structures about the site. Where a first round of those gave a form of the wanted sort, with an even number of electrons, a learned potential proposed more. The lowest form of that sort was taken, which needn't be the lowest in the cell. Where hops were searched, it then settled, step by step, into any lower minimum that it reaches with its charge kept, either over less than 0.2 eV or, if that minimum is no hop away, by a way no higher than its lowest hop. The film wasn't annealed about it. At −2 the added O is an oxide ion like the rest, and is taken to be the one that is left over when all O are matched to the perfect film's sites by the least movement. At 0 two O are bonded, as a peroxide. The first starts lay within about 3.5 Å of the chosen O, and were followed wherever they relaxed to. The charge −1, which has one hole within 4.2 Å of the added O, was searched from their forms. A single hole counts as trapped if two atoms have at least 0.45 of its spin in r²SCAN, by Hirshfeld's moments. r²SCAN tends to spread a hole, and to distort the film too little about it. It may find none where a hybrid would, and the hybrids' single points may bind one too weakly. That, or a missed form, would make the correlation energy U too low. So a hole was also relaxed in HSE06 directly, with the metals pushed back from one O near the defect, and the spin set there. It began from r²SCAN's lowest minimum, or from the form with no hole, and r²SCAN's starts may include its result. In \"HSE06, relaxed\", levels and comparisons between sites take the lower of the two forms, unless that hole went over 4.2 Å away. Where it's over 0.1 eV the lower, those comparisons leave out the other methods' values that involve this charge, as a film's means always do. They leave out those values in every method where HSE06's hole didn't stay at the defect, and r²SCAN's lies over 0.2 eV above one that spread or went elsewhere. A hop moves the defect by over 1.5 Å, or changes which anions are bonded to each other. It keeps its charge all the way, and in r²SCAN has a barrier back of at least 0.15 eV. Ways on which the charge leaves for a band weren't aimed at, and don't count. An oxide ion often moves by pushing on the next, so any O within 3 Å of it may make that move. But where the spare's own place moves no more than 1.5 Å, it's called a rearrangement, and isn't ranked among the ion's hops. A peroxide's paths were searched without spin, so a lower one on which its two holes part would be missed. A hop's barrier is r²SCAN's highest saddle over the start, with no zero-point energy or correction for images. Where it has several, those within 0.1 eV of that one were tested too, and some lower ones, as where its prefactor is large. So was every saddle at which a peroxide's bond is over 1.6 Å long, or shared with a third O, as the hybrids raise those. Its rate adds the waiting time over any of them that lengthens the wait by a quarter or more in some method. An untested one may still be the slowest. A rate is along that one way, and counts no time in any minimum but the start. A hop's end may fall further. A single hop may be undone, so these aren't the activation energies of diffusion. Climbing-image nudged elastic bands (NEBs) ran towards the likeliest neighbouring minima. A saddle was sought at each hump, and any that converged was relaxed down both sides, until saddles, or NEBs with no hump, joined the two ends, or a few rounds had run. The lowest hops found are given, with each sort of end in turn. Rates are from harmonic transition-state theory with quantum modes and no thermal expansion, times Skodje and Truhlar's tunnelling factor for a parabolic barrier. A prefactor is one saddle's rate divided by exp(−barrier/kT), so it includes the zero-point energy, which the barrier leaves out. Every method's rate has r²SCAN's prefactor, in which any other mode within 15 cm⁻¹ of zero counts as 15. The modes are the whole cell's, at the lower cutoff. Structures and charges are r²SCAN's. A way that was still unjoined after a few rounds of NEBs was dropped, unless those put it under every joined hop, in which case more were run. In, Ga and Zn count as bonded to O, F or N within 2.65, 2.35 and 2.5 Å, and to Cl within 0.35 more. Two anions are bonded within 2.1 Å, or 2.3 with Cl. A metal's count of O leaves out an added O₂. Its bond to O is broken or made if it passes that length by 0.15 Å on both sides.", "film's_making": "The film is modelled by 8 cubic, periodic and stoichiometric cells of 171 atoms, with no surface and no hydrogen of their own. A learned potential cooled each from a melt, at 10 K/ps from 1,900 to 700 K, at no pressure. r²SCAN relaxed the cells to zero pressure, though a cube keeps a shear stress of about 1 GPa, and aged them: it put a vacancy (neutral, and +2) or a proton at each O, or a hydride beside each metal atom, relaxed, undid that and relaxed again, and kept any form that was over 0.04 eV lower with no O–O or metal–metal bond. A wider search can still find lower ones. A sputtered or ALD film isn't made so, and its structure may differ.", "known_errors": "At 14 sites of seven such defects in two compositions, r²SCAN's search was repeated with about twice the starts and paths. Two, of F and Cl in an O's place, found lower starts and hadn't ended. Of the others' 14 lowest barriers, eight stayed within 0.05 eV, and six fell, by 3 to 23%, so a lower hop is often missed. Converged again in cells four times as large, in r²SCAN at the lower cutoff, 13 barriers moved by 0.06 eV (root mean square; 4% of their mean), and one of them by about 20%. Another, which moves 26 atoms, didn't converge there. At the same structures, 94 r²SCAN barriers, none of them O₂'s, differed in VASP by 0.05 eV (root mean square; 4% of their mean), and the oxide ion's by 9%. Against the RPA at the same structures, 131 barriers of F, Cl, N₂ and the oxide ion differed by 8% in r²SCAN, 4% in HSE06, 5% in DD-PBE0 and 14% in HISS (root mean squares, over their mean of 1.3 eV). But 31 of a peroxide were on average 5% under the RPA's in r²SCAN, and 28% over it in HSE06, 33% in DD-PBE0 and 55% in HISS. These defects' prefactors weren't tested, and nor was the harmonic approximation.", "lab_check": "We know of no measured barrier or rate that is surely this defect's, so these values are unchecked.", "cell": {"atoms": "In36 Ga18 Zn18 O99", "side_Å": 13.07, "film's_density_g/cm³": 6.1}, "site": "cell 1, site 106, an O that was chosen at random, apart from its cell's others", "charges": [{"charge": "−2", "start": {"it_is": "an oxide ion", "its_anions": [{"atom": "O", "its_metals_(and_how_many_O_each_has)": "Zn at 1.93 Å (4 O), Ga at 2.03 Å (5 O), In at 2.29 Å (5 O), In at 2.41 Å (6 O)", "Bader_charge_e": -1.29}]}, "other_charges'_lowest_forms,_with_electrons_at_the_conduction_edge": {"0": {"away_Å": 5.3, "over_this_start,_with_that_move_but_no_barrier_eV": {"r²SCAN": 1.3, "HSE06": 1.65, "DD-PBE0": 2.42, "HISS": 2.67, "HSE06, relaxed": 1.7}}, "−1": {"away_Å": 3.4, "over_this_start,_with_that_move_but_no_barrier_eV": {"r²SCAN": 1.0, "HSE06": 1.3, "DD-PBE0": 1.66, "HISS": 1.72, "HSE06, relaxed": 1.29}}}, "search": "43 relaxations at neighbouring places, 34 NEBs and 37 saddles, some of which may be the same", "hops": [{"hop": "the spare oxide ion moves on", "the_spare's_place_moves,_whichever_O_takes_it,_by_Å": 3.25, "saddles_on_the_way": 3, "film's_change": {"furthest_move": "O by 2.97 Å", "move_over_0.5_Å": "3 O and 1 Ga", "bonds_broken": "3 In–O and 1 Zn–O", "bonds_made": "3 In–O and 1 Zn–O"}, "saddle": {"its_unstable_mode_moves_most": "O", "moving_O's_metals": "Ga at 1.85 Å (5 O), In at 2.06 Å (6 O)", "atoms_within_3.5_Å_of_the_moving_O_xyz": "O 0.00 0.00 0.00; Ga -1.07 1.29 -0.79; In -1.10 -1.73 -0.11; O -2.54 0.39 0.04; O 0.78 2.38 -0.98; Zn 2.30 1.21 -0.88; In -1.72 1.05 2.06; O 2.73 -0.66 -0.87; O 0.75 1.99 2.09; O 0.50 -2.93 -0.86; O -1.38 2.77 0.53; Ga 0.44 3.12 0.69; In 1.70 -1.83 -2.16; O -1.57 1.49 -2.55; O -0.49 -2.96 1.73; O -2.05 -1.97 -2.02", "imaginary_wavenumber_cm⁻¹": 105}, "end": {"it_is": "an oxide ion", "its_anions": [{"atom": "O", "its_metals_(and_how_many_O_each_has)": "Ga at 1.85 Å (5 O), In at 2.06 Å (6 O), In at 2.33 Å (6 O)", "Bader_charge_e": -1.32}]}, "end_over_the_start_eV": {"r²SCAN": 0.55, "HSE06": 0.58, "DD-PBE0": 0.6, "HISS": 0.7, "HSE06, relaxed": 0.57}, "barrier_eV": {"r²SCAN": 0.83, "HSE06": 0.91, "DD-PBE0": 0.93, "HISS": 1.1, "HSE06, relaxed": 0.88}, "barrier's_range_across_methods": {"eV": 0.26, "percent_of_their_mean": 28}, "zero-point_change_eV": -0.04, "rates": {"100 °C": {"prefactor_THz": 69.0, "log10_of_the_rate_per_second": {"r²SCAN": 2.6, "HSE06": 1.6, "DD-PBE0": 1.3, "HISS": -1.0, "HSE06, relaxed": 2.0}, "range_in_decades": 3.6}, "250 °C": {"prefactor_THz": 61.0, "log10_of_the_rate_per_second": {"r²SCAN": 5.8, "HSE06": 5.0, "DD-PBE0": 4.8, "HISS": 3.2, "HSE06, relaxed": 5.3}, "range_in_decades": 2.5}, "400 °C": {"prefactor_THz": 58.0, "log10_of_the_rate_per_second": {"r²SCAN": 7.5, "HSE06": 7.0, "DD-PBE0": 6.8, "HISS": 5.6, "HSE06, relaxed": 7.2}, "range_in_decades": 2.0}}}, {"hop": "the spare oxide ion moves on", "the_spare's_place_moves,_whichever_O_takes_it,_by_Å": 4.28, "saddles_on_the_way": 5, "film's_change": {"furthest_move": "O by 2.65 Å", "move_over_0.5_Å": "10 O, 1 Ga and 1 Zn", "bonds_broken": "6 In–O, 1 Ga–O and 2 Zn–O", "bonds_made": "8 In–O, 2 Ga–O and 3 Zn–O"}, "saddle": {"its_unstable_mode_moves_most": "O", "moving_O's_metals": "In at 2.05 Å (5 O), In at 2.08 Å (6 O)", "atoms_within_3.5_Å_of_the_moving_O_xyz": "O 0.00 0.00 0.00; In -1.25 1.08 1.21; In 1.69 0.89 -0.83; Zn 0.96 -2.18 -0.99; In 1.17 -1.17 2.17; O 2.64 -0.31 0.73; O -0.94 -2.38 -1.43; O -2.54 1.39 -0.47; O -0.53 -0.11 2.92; In -1.52 1.45 -2.21; O 2.22 -0.95 -1.97; O 2.04 2.27 0.72; O 0.45 2.19 -2.22; O 1.39 -2.74 0.83", "imaginary_wavenumber_cm⁻¹": 121}, "end": {"it_is": "an oxide ion", "its_anions": [{"atom": "O", "its_metals_(and_how_many_O_each_has)": "In at 2.09 Å (5 O), In at 2.17 Å (6 O), In at 2.19 Å (5 O), In at 2.23 Å (6 O)", "Bader_charge_e": -1.28}]}, "end_over_the_start_eV": {"r²SCAN": 0.39, "HSE06": 0.52, "DD-PBE0": 0.54, "HISS": 0.81, "HSE06, relaxed": 0.5}, "barrier_eV": {"r²SCAN": 0.89, "HSE06": 0.94, "DD-PBE0": 0.96, "HISS": 1.17, "HSE06, relaxed": 0.95}, "barrier's_range_across_methods": {"eV": 0.28, "percent_of_their_mean": 29}, "zero-point_change_eV": -0.07, "rates": {"100 °C": {"prefactor_THz": 250.0, "log10_of_the_rate_per_second": {"r²SCAN": 2.4, "HSE06": 1.7, "DD-PBE0": 1.4, "HISS": -1.5, "HSE06, relaxed": 1.6}, "range_in_decades": 3.8}, "250 °C": {"prefactor_THz": 200.0, "log10_of_the_rate_per_second": {"r²SCAN": 5.7, "HSE06": 5.2, "DD-PBE0": 5.0, "HISS": 3.0, "HSE06, relaxed": 5.2}, "range_in_decades": 2.7}, "400 °C": {"prefactor_THz": 180.0, "log10_of_the_rate_per_second": {"r²SCAN": 7.6, "HSE06": 7.2, "DD-PBE0": 7.0, "HISS": 5.5, "HSE06, relaxed": 7.2}, "range_in_decades": 2.1}}, "notes": ["Much of the cell rearranges on the way, so its barrier and prefactor may depend strongly on the cell's size."]}], "barriers_of_the_other_hops_that_were_found,_in_r²SCAN_at_the_lower_cutoff_eV": [0.91, 0.91, 0.95, 0.98, 1.27, 1.36, 1.48], "notes": ["While its hops were searched, it settled 0.29 eV under the first search's lowest form, in r²SCAN, and they start from there."]}, {"charge": "0", "start": {"it_is": "a peroxide ion", "bonds": ["O–O at 1.466 Å"], "its_anions": [{"atom": "O", "its_metals_(and_how_many_O_each_has)": "Ga at 2.01 Å (6 O), In at 2.18 Å (5 O)", "Bader_charge_e": -0.68}, {"atom": "O", "its_metals_(and_how_many_O_each_has)": "In at 2.20 Å (5 O), In at 2.21 Å (5 O), In at 2.60 Å (6 O)", "Bader_charge_e": -0.72}]}, "other_charges'_lowest_forms,_with_electrons_at_the_conduction_edge": {"−1": {"away_Å": 5.2, "over_this_start,_with_that_move_but_no_barrier_eV": {"r²SCAN": -0.3, "HSE06": -0.36, "DD-PBE0": -0.76, "HISS": -0.95, "HSE06, relaxed": -0.4}}, "−2": {"away_Å": 5.3, "over_this_start,_with_that_move_but_no_barrier_eV": {"r²SCAN": -1.3, "HSE06": -1.65, "DD-PBE0": -2.42, "HISS": -2.67, "HSE06, relaxed": -1.7}}}, "search": "36 relaxations at neighbouring places, 22 NEBs and 33 saddles, some of which may be the same", "hops": [{"hop": "the O–O bond passes to another pair of O", "saddles_on_the_way": 1, "film's_change": {"furthest_move": "O by 1.35 Å", "move_over_0.5_Å": "2 O and 1 In", "bonds_broken": "1 In–O and 1 Ga–O", "bonds_made": "1 In–O"}, "saddle": {"its_unstable_mode_moves_most": "O", "bonds": ["O–O at 1.913 Å", "O–O at 1.975 Å"], "its_anions": [{"atom": "O", "its_metals_(and_how_many_O_each_has)": "Zn at 2.03 Å (5 O), In at 2.16 Å (5 O), In at 2.18 Å (5 O)", "Bader_charge_e": -1.02}, {"atom": "O", "its_metals_(and_how_many_O_each_has)": "Ga at 1.91 Å (4 O), In at 2.22 Å (6 O)", "Bader_charge_e": -0.66}, {"atom": "O", "its_metals_(and_how_many_O_each_has)": "In at 2.17 Å (5 O), In at 2.18 Å (5 O), In at 2.54 Å (6 O), In at 2.54 Å (6 O)", "Bader_charge_e": -1.07}], "moving_O's_metals": "Ga at 1.91 Å (4 O), In at 2.22 Å (6 O)", "atoms_within_3.5_Å_of_the_moving_O_xyz": "O 0.00 0.00 0.00; Ga 0.46 0.50 1.78; O 1.82 0.56 -0.20; O -1.90 -0.43 0.32; In -1.16 1.47 -1.20; O -0.08 2.65 0.37; O 1.16 -1.02 2.54; O 1.54 -2.55 0.07; O -0.88 -2.15 -2.02; Zn 1.02 -2.35 -1.82; O -0.95 1.08 2.82; Zn 2.08 1.06 -2.16; In -1.98 -2.51 -0.30; O 0.27 1.69 -2.78; In 3.09 -1.18 -0.18; In 2.02 2.62 0.48; O 1.99 1.50 2.29; Ga 0.89 -2.74 1.86; O 2.34 -1.01 -2.30", "imaginary_wavenumber_cm⁻¹": 336}, "end": {"it_is": "a peroxide ion", "bonds": ["O–O at 1.491 Å"], "its_anions": [{"atom": "O", "its_metals_(and_how_many_O_each_has)": "Zn at 2.05 Å (5 O), In at 2.24 Å (5 O), In at 2.25 Å (5 O)", "Bader_charge_e": -0.74}, {"atom": "O", "its_metals_(and_how_many_O_each_has)": "Ga at 1.92 Å (4 O), In at 2.38 Å (6 O)", "Bader_charge_e": -0.67}]}, "end_over_the_start_eV": {"r²SCAN": 0.44, "HSE06": 0.57, "DD-PBE0": 0.58, "HISS": 0.69}, "barrier_eV": {"r²SCAN": 1.07, "HSE06": 1.55, "DD-PBE0": 1.61, "HISS": 1.96, "HSE06, relaxed": 1.53}, "barrier's_range_across_methods": {"eV": 0.89, "percent_of_their_mean": 57}, "zero-point_change_eV": -0.06, "rates": {"100 °C": {"prefactor_THz": 120.0, "log10_of_the_rate_per_second": {"r²SCAN": -0.4, "HSE06": -6.9, "DD-PBE0": -7.7, "HISS": -12.4, "HSE06, relaxed": -6.6}, "range_in_decades": 12.0}, "250 °C": {"prefactor_THz": 95.0, "log10_of_the_rate_per_second": {"r²SCAN": 3.6, "HSE06": -1.0, "DD-PBE0": -1.5, "HISS": -4.9, "HSE06, relaxed": -0.8}, "range_in_decades": 8.5}, "400 °C": {"prefactor_THz": 86.0, "log10_of_the_rate_per_second": {"r²SCAN": 5.9, "HSE06": 2.3, "DD-PBE0": 1.9, "HISS": -0.7, "HSE06, relaxed": 2.5}, "range_in_decades": 6.6}}, "notes": ["At the end, relaxing in HSE06 led to another structure, with a move of 0.7 Å, so that has no value."]}], "barriers_of_the_other_hops_that_were_found,_in_r²SCAN_at_the_lower_cutoff_eV": [1.37, 1.66, 1.66, 1.86], "notes": ["In r²SCAN, HSE06, DD-PBE0, HISS and relaxed HSE06, another charge's lowest form lies under the top of every hop that was found, so it may sooner change its charge in a film that has free electrons. Doing so in place may take more."]}], "note_on_the_runs": "A run of rough relaxations has up to four, with the time of all and the steps of the longest.", "run_times": ["rough r²SCAN relaxations of a search, in our DFT code, 21 runs (172 atoms): 244 to 1,728 s each on 4 vCPUs (AMD EPYC, AMD EPYC 9755, Intel Xeon).", "rough r²SCAN bands, with their saddles and descents, in our DFT code, 56 runs (172 atoms): 483 to 4,486 s each on 4 vCPUs (AMD EPYC, AMD EPYC 9755, Intel Xeon).", "r²SCAN saddle search and single point, in our DFT code, 3 runs (172 atoms): 337 to 705 s each on 8 vCPUs (AMD EPYC 9755, Intel Xeon).", "single points in HSE06, DD-PBE0, HISS, with the search for lower states, in our DFT code, 6 runs (172 atoms): 39 to 51 s each on one H100.", "HSE06 saddle search and single point, in our DFT code, 3 runs (172 atoms): 30 to 43 s each on one H100.", "r²SCAN relaxation and single point, in our DFT code, 3 runs (172 atoms): 279 to 400 s each on 8 vCPUs (AMD EPYC 9755, Intel Xeon).", "HSE06 relaxation and single point, in our DFT code, 3 runs (172 atoms): 23 to 25 s each on one H100.", "the whole cell's rough r²SCAN force constants, by finite differences, in our DFT code, 6 runs (172 atoms): 189 to 259 s each on one H100.", "single points in r²SCAN, HSE06, DD-PBE0, HISS, with the search for lower states, in our DFT code, 2 runs (172 atoms): 42 to 43 s each on one H100."]}